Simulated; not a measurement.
{"formula": "Mo3RhB3", "space_group": "Cmcm", "property": "Bader charges", "method": {"name": "r²SCAN, with Bader's analysis of the density", "program": "our DFT code", "known_error": "In our tests on over 100 crystals, our DFT code's and VASP's mean charges of an element differed by 0.01 e in the median, and by about 0.3 e at most, in perchlorates, where our DFT code's match a calculation with all the electrons."}, "notes": ["Sites are numbered by element in the order of the structure's list, and are given only where an element's atoms differ by 0.05 e or more.", "A Bader charge is not an oxidation state: in a salt it's usually smaller, and in an alloy it also counts how the atoms share the space.", "Our own script averages the atoms' charges, and gives any maximum of the density on a bond between two like atoms of a non-metal or metalloid to those atoms.", "Electrons between the atoms, as in an electride, count as an atom's unless the density has a maximum there."], "structure": {"cell": {"a": 3.185, "b": 8.633, "c": 11.091}, "sites": [["Mo", "4c", 0, 0.0009, 0.25], ["Mo", "8f", 0, 0.2857, 0.1141], ["Rh", "4a", 0, 0, 0], ["B", "4c", 0, 0.7085, 0.25], ["B", "8f", 0, 0.4066, 0.6112]], "relaxed_in": "r²SCAN", "starting_structure": "a guess, made by putting other elements into another crystal's structure, and relaxing or resizing it with learned potentials"}, "values": {"mean_charges_e": {"Mo": 0.83, "Rh": -0.66, "B": -0.61}, "charges_of_unlike_sites_e": {"B1": -0.75, "B2": -0.55}, "mean_basin_volumes_Å3": {"Mo": 12.7, "Rh": 14.2, "B": 8.0}}, "ground_state": {"method": "r²SCAN", "program": "our DFT code", "energy_above_hull_meV_per_atom": 29, "magnetic_order": "none"}, "run_times": {"this_property": ["Our DFT code, r²SCAN single point with Bader charges (14 atoms, 648 k-points): 19 s on 16 vCPUs (AMD EPYC)."]}}